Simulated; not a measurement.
{"series": "Single impacts of H at 5 eV on bare TiN(100), along the normal", "what_changes": "the aim", "about": "These values are gathered from the members' own records, and the series may have further members that aren't given here. A pair of members is compared in the methods that have both. The methods disagree on it if two put it in opposite orders, each by more than any stated margin, and it's otherwise too close to tell if one is within that margin. Signs are counted likewise. A percentage is null where the mean size is within the margin. Agreement between methods doesn't show that they're right.", "quantities": [{"quantity": "the share of its energy that the projectile takes away, in %", "methods_and_checks": ["Each value is from one trajectory of a neutral atom into a slab at rest, by Born–Oppenheimer dynamics in VASP in the functional that is named. It hasn't been checked against measurements. The periodic cells are small, which can change what leaves and the damage. Such cells were tested against much larger ones with Ar, on a learned potential. Where either cell lost an atom off its top, both lost as many in about 70%. The counts of broken bonds differed by 28% of their mean. Bonds are judged by distance."], "members": [{"member": "a point 0.1 Å from the highest Ti atom", "note": "In r²SCAN: The H is reflected, and keeps 4.67 eV (93.5% of its energy). Nothing else leaves within 75 fs. No bond is left broken or new. The share leaves out the H's loss to the metal's electrons, which may well be the larger. Its own record lists a doubt.", "r²SCAN": 93.5}, {"member": "point 1 of an evenly scattered sequence", "note": "In r²SCAN: The H is reflected, and keeps 3.47 eV (69.4% of its energy). Nothing else leaves within 91 fs. No bond is left broken or new. The share leaves out the H's loss to the metal's electrons, which may well be the larger. Its own record lists a doubt.", "r²SCAN": 69.4}]}, {"quantity": "the projectile's greatest depth beneath the host's highest atom, in Å", "methods_and_checks": ["Each value is from one trajectory of a neutral atom into a slab at rest, by Born–Oppenheimer dynamics in VASP in the functional that is named. It hasn't been checked against measurements."], "members": [{"member": "a point 0.1 Å from the highest Ti atom", "note": "Its own record lists a doubt.", "r²SCAN": -0.86}, {"member": "point 1 of an evenly scattered sequence", "note": "Its own record lists a doubt.", "r²SCAN": -0.06}]}, {"quantity": "the greatest kinetic energy of any of the slab's atoms, in eV", "methods_and_checks": ["Each value is from one trajectory of a neutral atom into a slab at rest, by Born–Oppenheimer dynamics in VASP in the functional that is named. It hasn't been checked against measurements."], "members": [{"member": "a point 0.1 Å from the highest Ti atom", "note": "Its own record lists a doubt.", "r²SCAN": 0.19}, {"member": "point 1 of an evenly scattered sequence", "note": "Its own record lists a doubt.", "r²SCAN": 0.46}]}, {"quantity": "the potential energy at the step with the greatest force on the projectile, in eV", "methods_and_checks": ["Single points in VASP on structures from one r²SCAN trajectory for each member, counted from the slab at rest and the projectile far away. All the methods share those structures, and what an impact leaves is partly chance, so their agreement doesn't make a jump between members a trend. No such energy has been checked against a measurement."], "members": [{"member": "a point 0.1 Å from the highest Ti atom", "note": "Its own record lists a doubt.", "r²SCAN": 4.87, "r²SCAN+rVV10": 4.86, "PBEsol": 4.9, "RPBE": 5.17}, {"member": "point 1 of an evenly scattered sequence", "note": "Its own record lists a doubt.", "r²SCAN": 3.94, "r²SCAN+rVV10": 3.9, "PBEsol": 3.55, "RPBE": 4.11}], "agreement": {"margin": 0.2, "all methods": {"on_each_member's_sign": {"agree": 2, "disagree": 0}, "on_each_pair's_order": {"agree": 1, "disagree": 0}}, "r²SCAN+rVV10 against r²SCAN": {"on_each_member's_sign": {"agree": 2, "disagree": 0}, "on_each_pair's_order": {"agree": 1, "disagree": 0}, "mean_difference": -0.025, "mean_absolute_difference_as_percent_of_the_mean_size": 0.6, "mean_absolute_difference_in_changes_between_members_as_percent_of_their_mean_size": 3.2}, "PBEsol against r²SCAN": {"on_each_member's_sign": {"agree": 2, "disagree": 0}, "on_each_pair's_order": {"agree": 1, "disagree": 0}, "mean_difference": -0.18, "mean_absolute_difference_as_percent_of_the_mean_size": 4.8, "mean_absolute_difference_in_changes_between_members_as_percent_of_their_mean_size": 45.2}, "RPBE against r²SCAN": {"on_each_member's_sign": {"agree": 2, "disagree": 0}, "on_each_pair's_order": {"agree": 1, "disagree": 0}, "mean_difference": 0.235, "mean_absolute_difference_as_percent_of_the_mean_size": 5.3, "mean_absolute_difference_in_changes_between_members_as_percent_of_their_mean_size": 14.0}}}]}